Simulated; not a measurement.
{"series": "Adsorption of HCl on amorphous Al₂O₃", "what_changes": "how the surface is ended", "about": "These values are gathered from the members' own records, and the series may have further members that aren't given here. A pair of members is compared in the methods that have both. The methods disagree on it if two put it in opposite orders, each by more than any stated margin, and it's otherwise too close to tell if one is within that margin. Signs are counted likewise. A percentage is null where the mean size is within the margin. Agreement between methods doesn't show that they're right.", "quantities": [{"quantity": "adsorption energy, in eV", "methods_and_checks": ["Plane-wave PAW DFT, with one adsorbate in a periodic slab's cell. A learned potential proposed the poses, r²SCAN+rVV10 relaxed the best, and the other functionals took its lowest structure, which they relaxed again on metals and left as it was elsewhere, so another form may be lower in them. Each value is for the lowest structure found in which the adsorbate stays whole, counted from the clean slab and the free adsorbate, and is negative for binding. A member that reacted in every start, or in effect in its lowest structure, is missing. Reactions weren't searched for and no barrier was calculated, so a member with no remark on a lower product may be only metastable too. Members can also differ in their cell, as each one's coverage shows, and unlike surfaces in their slab's thickness and in how fully they're ended."], "members": [{"member": "bare amorphous Al₂O₃", "note": "0.9 per nm²; Cl partly bonded to the surface's Al at 2.76 Å, hydrogen-bonded; the search also met a lower product of a reaction, at -2.39 eV in r²SCAN+rVV10; its class is unchecked against measurements. ", "r²SCAN+rVV10": -0.6, "rev-vdW-DF2": -0.52, "RPBE-D3": -0.49, "HSE06-D3": -0.6, "ωB97M-V": -0.6}, {"member": "amorphous Al₂O₃ with 7.2 F per nm²", "note": "0.9 per nm²; Cl bonded to the surface's Al at 2.48 Å, hydrogen-bonded, with 1 Al–F bond of the slab opened; counted from a metastable form of the clean slab; its class is unchecked against measurements", "r²SCAN+rVV10": -0.68, "rev-vdW-DF2": -0.62, "RPBE-D3": -0.59, "HSE06-D3": -0.66, "ωB97M-V": -0.59}, {"member": "amorphous Al₂O₃ with 7.2 OH per nm²", "note": "0.9 per nm²; hydrogen-bonded; counted from a metastable form of the clean slab; the search also met a lower product of a reaction, at -1.43 eV in r²SCAN+rVV10; its class is unchecked against measurements", "r²SCAN+rVV10": -0.53, "rev-vdW-DF2": -0.48, "RPBE-D3": -0.5, "HSE06-D3": -0.53, "ωB97M-V": -0.47}], "agreement": {"margin": 0.05, "all methods": {"on_each_member's_sign": {"agree": 3, "disagree": 0}, "on_each_pair's_order": {"agree": 1, "disagree": 0, "too_close_to_tell": 2}}, "rev-vdW-DF2 against r²SCAN+rVV10": {"on_each_member's_sign": {"agree": 3, "disagree": 0}, "on_each_pair's_order": {"agree": 2, "disagree": 0, "too_close_to_tell": 1}, "mean_difference": 0.0633, "mean_absolute_difference_as_percent_of_the_mean_size": 10.5, "mean_absolute_difference_in_changes_between_members_as_percent_of_their_mean_size": 20.0}, "RPBE-D3 against r²SCAN+rVV10": {"on_each_member's_sign": {"agree": 3, "disagree": 0}, "on_each_pair's_order": {"agree": 2, "disagree": 0, "too_close_to_tell": 1}, "mean_difference": 0.0767, "mean_absolute_difference_as_percent_of_the_mean_size": 12.7, "mean_absolute_difference_in_changes_between_members_as_percent_of_their_mean_size": 53.3}, "HSE06-D3 against r²SCAN+rVV10": {"on_each_member's_sign": {"agree": 3, "disagree": 0}, "on_each_pair's_order": {"agree": 3, "disagree": 0}, "mean_difference": 0.00667, "mean_absolute_difference_as_percent_of_the_mean_size": 1.1, "mean_absolute_difference_in_changes_between_members_as_percent_of_their_mean_size": 13.3}, "ωB97M-V against r²SCAN+rVV10": {"on_each_member's_sign": {"agree": 3, "disagree": 0}, "on_each_pair's_order": {"agree": 2, "disagree": 0, "too_close_to_tell": 1}, "mean_difference": 0.05, "mean_absolute_difference_as_percent_of_the_mean_size": 8.3, "mean_absolute_difference_in_changes_between_members_as_percent_of_their_mean_size": 60.0}}}]}